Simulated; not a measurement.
{"series": "Adsorption of the fluorocarbons on hydroxylated wurtzite ZnO(0001), with 5.6 bridging OH per nm²", "what_changes": "the carbon frame", "about": "These values are gathered from the members' own records, and the series may have further members that aren't given here. A pair of members is compared in the methods that have both. The methods disagree on it if two put it in opposite orders, each by more than any stated margin, and it's otherwise too close to tell if one is within that margin. Signs are counted likewise. A percentage is null where the mean size is within the margin. Agreement between methods doesn't show that they're right.", "quantities": [{"quantity": "adsorption energy, in eV", "methods_and_checks": ["Plane-wave PAW DFT, with one adsorbate in a periodic slab's cell. A learned potential proposed the poses, r²SCAN+rVV10 relaxed the best, and the other functionals took its lowest structure, which they relaxed again on metals and left as it was elsewhere, so another form may be lower in them. Each value is for the lowest structure found in which the adsorbate stays whole, counted from the clean slab and the free adsorbate, and is negative for binding. A member that reacted in every start, or in effect in its lowest structure, is missing. Reactions weren't searched for and no barrier was calculated, so a member with no remark on a lower product may be only metastable too. Members can also differ in their cell, as each one's coverage shows, and unlike surfaces in their slab's thickness and in how fully they're ended."], "members": [{"member": "CF4", "note": "0.9 per nm²; no bond to the surface; its class is unchecked against measurements", "r²SCAN+rVV10": -0.32, "rev-vdW-DF2": -0.17, "RPBE-D3": -0.15, "HSE06-D3": -0.19, "ωB97M-V": -0.3}, {"member": "C4F6", "note": "0.9 per nm²; C bonded to the surface's O at 1.31 Å, hydrogen-bonded, with 6 Zn–O and 1 O–H bonds of the slab opened; its class is unchecked against measurements", "r²SCAN+rVV10": -2.6, "rev-vdW-DF2": -2.25, "RPBE-D3": -2.15, "HSE06-D3": -2.51, "ωB97M-V": -2.59}, {"member": "C4F8", "note": "0.9 per nm²; no bond to the surface; its class is unchecked against measurements", "r²SCAN+rVV10": -0.57, "rev-vdW-DF2": -0.32, "RPBE-D3": -0.27, "HSE06-D3": -0.37, "ωB97M-V": -0.54}], "agreement": {"margin": 0.05, "all methods": {"on_each_member's_sign": {"agree": 3, "disagree": 0}, "on_each_pair's_order": {"agree": 3, "disagree": 0}}, "rev-vdW-DF2 against r²SCAN+rVV10": {"on_each_member's_sign": {"agree": 3, "disagree": 0}, "on_each_pair's_order": {"agree": 3, "disagree": 0}, "mean_difference": 0.25, "mean_absolute_difference_as_percent_of_the_mean_size": 21.5, "mean_absolute_difference_in_changes_between_members_as_percent_of_their_mean_size": 8.8}, "RPBE-D3 against r²SCAN+rVV10": {"on_each_member's_sign": {"agree": 3, "disagree": 0}, "on_each_pair's_order": {"agree": 3, "disagree": 0}, "mean_difference": 0.307, "mean_absolute_difference_as_percent_of_the_mean_size": 26.4, "mean_absolute_difference_in_changes_between_members_as_percent_of_their_mean_size": 12.3}, "HSE06-D3 against r²SCAN+rVV10": {"on_each_member's_sign": {"agree": 3, "disagree": 0}, "on_each_pair's_order": {"agree": 3, "disagree": 0}, "mean_difference": 0.14, "mean_absolute_difference_as_percent_of_the_mean_size": 12.0, "mean_absolute_difference_in_changes_between_members_as_percent_of_their_mean_size": 4.8}, "ωB97M-V against r²SCAN+rVV10": {"on_each_member's_sign": {"agree": 3, "disagree": 0}, "on_each_pair's_order": {"agree": 3, "disagree": 0}, "mean_difference": 0.02, "mean_absolute_difference_as_percent_of_the_mean_size": 1.7, "mean_absolute_difference_in_changes_between_members_as_percent_of_their_mean_size": 0.9}}}]}